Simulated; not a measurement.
{"property": "how strain changes a point defect's energies", "host": "zinc-blende AlAs", "formula": "AlAs", "defect": "C on a site of As paired with a vacancy of As", "symbol": "C_As–v_As", "method": "Plane-wave PAW DFT, in a supercell of 256 sites with one k-point away from Γ, Gaussian smearing of 0.01 eV and no symmetry, at 0 K and without vibrations, dispersion or spin–orbit coupling. Each charge starts from its own lowest site, structure and spin, which a search of many sites, rebonded shapes and random moves had found in r²SCAN and HSE06, without strain and with an older build. Other low shapes or spins were tried again here, and any that came lower was taken. HSE06 relaxed the atoms to 0.005 eV/Å without strain, and to 0.01 at each strain of the series. DD-r²SCAN and r²SCAN each moved the atoms again, without strain. Each method has its own lattice and elastic constants, and its cutoff's middle is 390 eV in HSE06, 450 eV in DD-r²SCAN and 450 eV in r²SCAN. DD-r²SCAN is a dielectric-dependent global hybrid on r²SCAN, whose 12.1% of exact exchange is the inverse of r²SCAN's optical permittivity. G₀W₀ gives only the slope of the host's gap, on r²SCAN's orbitals and lattice and among 6×6×6 k-points. Each relaxed cell was searched for lower electronic states. A strained one starts from the unstrained structure and magnetic order, so another form may come lower under strain. Dipoles come from the stress less the perfect supercell's, averaged over the defect's own symmetry. Charged formation energies have Kumagai and Oba's correction, with r²SCAN's static permittivity and its slope in the strain. Their dipoles take the band edge's own slope, in place of the program's estimated offset.", "known_error": "Against measurements, and as a share of their mean size, HSE06 missed the volumes of 12 dopants in Si, Ge, GaAs and diamond by 20% on average, the pressure shifts of 16 levels in Si, Ge, GaAs and InP by 19%, and the traceless dipoles of 6 defects in Si and diamond by 26%, with every clear sign right. Most of those levels' shifts are largely the band's own. No other host was checked, and so no oxide or nitride.", "definitions": "Strain and stress are positive in tension. The conventional cell's a lies along x and its b in the plane of x and y, and tensors are listed as xx, yy, zz, yz, xz and xy. The elastic dipole is minus the formation energy's slope in the strain, with the atoms' chemical potentials fixed. The relaxation volume is that energy's slope in the pressure, where 1 Å³ is 6.24 meV/GPa. It's the crystal's change of volume at a fixed number of sites. An atom's listed neighbours are only its nearest, and may leave out bonds that are over about a tenth longer. So these volumes and the series leave out the new site that a vacancy's atom may take elsewhere, which its formation volume and enthalpy would include. A charged defect's values depend on where its electrons go, and have the Fermi level tied to the valence band's top unless they name the conduction band. Where a strain splits either edge, dipoles and slopes take its mean, while the series takes the highest valence state and the lowest conduction one. Under biaxial strain the crystal is a film on the named plane with a free face, and under uniaxial stress a bar along the named direction with free sides, both by linear elasticity. Slopes are for the printed orientation under each equivalent plane or direction. The series takes at each sign the one that lowers the energy most, as if the defect could turn. Each charge is oriented and turned by itself, so the difference of two charges' printed slopes needn't be a level's.", "notes": ["At the charge -2: In the search this pair lay above its separated parts at every Fermi level, so it isn't bound, and would last only while they can't move.", "At a biaxial strain of -2% in HSE06, the charge 0 may have changed its form, as an atom moved 0.45 Å.", "At a biaxial strain of -1% in HSE06, the charge 0 may have changed its form, as an atom moved 0.38 Å.", "At a uniaxial strain of -1% in HSE06, the charge 0 may have changed its form, as an atom moved 0.43 Å."], "host_crystal": {"space_group": "F-43m", "a_b_c_Å": {"HSE06": [5.683, 5.683, 5.683], "DD-r²SCAN": [5.668, 5.668, 5.668], "r²SCAN": [5.679, 5.679, 5.679]}, "volume_per_atom_Å3": {"HSE06": 22.94, "DD-r²SCAN": 22.76, "r²SCAN": 22.89}, "bulk_modulus_GPa": {"HSE06": 76, "DD-r²SCAN": 78, "r²SCAN": 76}, "elastic_constants_in_HSE06_GPa": {"C11": 116, "C12": 55, "C44": 57}, "band_gap_eV": {"HSE06": 2.09, "DD-r²SCAN": 2.34, "r²SCAN": 1.81}, "gap_under_pressure_meV_per_GPa": {"HSE06": -21.4, "DD-r²SCAN": -18.2, "r²SCAN": -19.6, "G₀W₀": -13.2}, "dipole_to_add_per_unit_charge_for_the_conduction_band_in_HSE06_eV": [-1.6, -1.6, -1.6, 0.0, 0.0, 0.0]}, "states": [{"charge": 2, "net_spin_μB": 0, "structure_in_HSE06": {"point_group_within_0.04_Å": "m", "in_words": "One C has 4 Al at 1.95 to 2.05 Å, and lies on a site of As, which in the perfect crystal has 4 neighbours at a mean 2.46 Å. A site of As, which in the perfect crystal has 4 neighbours at a mean 2.46 Å, is empty, with 4 Al at 3.05 to 3.18 Å from its middle. The host's other largest moves are Al by 0.82 Å, Al by 0.61 Å, Al by 0.59 Å and Al by 0.59 Å.", "nearest_atoms_Å": ["C -1.46 -1.46 0.01", "Al -0.54 -0.54 1.45", "Al -0.26 -2.62 -1.13", "Al -2.62 -0.26 -1.13", "Al -2.66 -2.66 1.16", "Al -0.31 3.20 -1.77", "Al 3.20 -0.32 -1.77", "Al 3.24 3.24 1.75"]}, "Bader_charges_and_volumes_in_HSE06": "C -2.92 e and 28.3 Å³; the perfect host's Al +2.07 e and 7.4 Å³; the perfect host's As -2.07 e and 38.5 Å³", "elastic_dipole_eV": {"HSE06": [-4.8, -4.8, -7.8, -0.1, -0.1, 2.2], "DD-r²SCAN": [-5.1, -5.1, -8.1, -0.2, -0.2, 2.2], "r²SCAN": [-4.8, -4.8, -7.8, -0.2, -0.2, 2.2]}, "relaxation_volume_Å3": {"HSE06": -12.3, "DD-r²SCAN": -12.5, "r²SCAN": -12.3}, "relaxation_volume_with_the_Fermi_level_at_the_conduction_band_Å3": {"HSE06": -19.2, "DD-r²SCAN": -18.3, "r²SCAN": -18.6}, "slopes_of_the_formation_energy": {"meV_per_%_of_biaxial_strain": {"(0 0 1)": {"HSE06": 23, "DD-r²SCAN": 24, "r²SCAN": 22}, "(0 1 0), (1 0 0)": {"HSE06": 80, "DD-r²SCAN": 84, "r²SCAN": 81}}, "meV_per_%_of_strain_under_uniaxial_stress": {"[1 1 0]": {"HSE06": -11, "DD-r²SCAN": -11, "r²SCAN": -11}, "[1 -1 0]": {"HSE06": 34, "DD-r²SCAN": 34, "r²SCAN": 33}, "[1 0 -1], [0 1 -1]": {"HSE06": 38, "DD-r²SCAN": 39, "r²SCAN": 38}, "[0 1 1], [1 0 1]": {"HSE06": 41, "DD-r²SCAN": 43, "r²SCAN": 41}}}}, {"charge": 0, "net_spin_μB": 0, "structure_in_HSE06": {"point_group_within_0.04_Å": "m", "in_words": "One C has 4 Al at 1.95 to 2.03 Å, and lies on a site of As, which in the perfect crystal has 4 neighbours at a mean 2.46 Å. A site of As, which in the perfect crystal has 4 neighbours at a mean 2.46 Å, is empty, with 3 Al at 2.17 to 2.25 Å and 1 Al at 3.06 Å from its middle. The host's other largest moves are Al by 0.72 Å, Al by 0.45 Å, Al by 0.45 Å and Al by 0.35 Å.", "nearest_atoms_Å": ["C -1.45 -1.45 0.01", "Al -0.48 -0.48 1.39", "Al -0.24 -2.58 -1.15", "Al -2.58 -0.24 -1.15", "Al -2.64 -2.64 1.16", "Al 2.75 2.75 1.14", "Al 0.22 2.79 -1.33", "Al 2.79 0.22 -1.34"]}, "Bader_charges_and_volumes_in_HSE06": "C -2.91 e and 27.6 Å³", "elastic_dipole_eV": {"HSE06": [-18.3, -18.3, -21.5, -2.7, -2.7, 4.0], "DD-r²SCAN": [-18.2, -18.2, -21.4, -2.6, -2.6, 4.1], "r²SCAN": [-17.7, -17.7, -20.8, -2.6, -2.6, 4.0]}, "relaxation_volume_Å3": {"HSE06": -41.1, "DD-r²SCAN": -39.5, "r²SCAN": -39.7}, "slopes_of_the_formation_energy": {"meV_per_%_of_biaxial_strain": {"(0 0 1)": {"HSE06": 163, "DD-r²SCAN": 160, "r²SCAN": 157}, "(0 1 0), (1 0 0)": {"HSE06": 224, "DD-r²SCAN": 223, "r²SCAN": 217}}, "meV_per_%_of_strain_under_uniaxial_stress": {"[1 1 0]": {"HSE06": 38, "DD-r²SCAN": 38, "r²SCAN": 37}, "[1 -1 0]": {"HSE06": 121, "DD-r²SCAN": 120, "r²SCAN": 117}, "[1 0 -1], [0 1 -1]": {"HSE06": 82, "DD-r²SCAN": 83, "r²SCAN": 81}, "[0 1 1], [1 0 1]": {"HSE06": 137, "DD-r²SCAN": 136, "r²SCAN": 133}}}}, {"charge": -2, "net_spin_μB": 0, "structure_in_HSE06": {"point_group_within_0.04_Å": "1", "in_words": "One C has 4 Al at 2.00 to 2.02 Å, and lies on a site of As, which in the perfect crystal has 4 neighbours at a mean 2.46 Å. A site of As, which in the perfect crystal has 4 neighbours at a mean 2.46 Å, is empty, with 3 Al at 2.02 to 2.08 Å and 1 Al at 2.46 Å from its middle. The host's other largest moves are Al by 0.73 Å, Al by 0.70 Å, Al by 0.59 Å and Al by 0.58 Å.", "nearest_atoms_Å": ["C 1.47 0.03 -1.41", "Al 2.57 -1.17 -2.56", "Al 2.63 1.21 -0.29", "Al 0.22 1.14 -2.51", "Al 0.08 0.95 2.27", "Al 0.37 -0.88 0.02", "Al -2.92 0.99 0.42", "Al -2.97 -1.03 2.44"]}, "Bader_charges_and_volumes_in_HSE06": "C -2.91 e and 26.5 Å³", "elastic_dipole_eV": {"HSE06": [-14.6, -28.1, -29.2, 0.4, -1.6, 0.8], "DD-r²SCAN": [-14.0, -27.8, -28.9, 0.4, -1.7, 0.8], "r²SCAN": [-13.9, -27.2, -28.2, 0.4, -1.8, 0.7]}, "relaxation_volume_Å3": {"HSE06": -50.8, "DD-r²SCAN": -48.4, "r²SCAN": -49.0}, "relaxation_volume_with_the_Fermi_level_at_the_conduction_band_Å3": {"HSE06": -43.9, "DD-r²SCAN": -42.6, "r²SCAN": -42.7}, "slopes_of_the_formation_energy": {"meV_per_%_of_biaxial_strain": {"(0 0 1)": {"HSE06": 150, "DD-r²SCAN": 143, "r²SCAN": 143}, "(0 1 0)": {"HSE06": 170, "DD-r²SCAN": 165, "r²SCAN": 164}, "(1 0 0)": {"HSE06": 434, "DD-r²SCAN": 434, "r²SCAN": 422}}, "meV_per_%_of_strain_under_uniaxial_stress": {"[1 1 0]": {"HSE06": 65, "DD-r²SCAN": 62, "r²SCAN": 63}, "[1 -1 0]": {"HSE06": 81, "DD-r²SCAN": 78, "r²SCAN": 78}, "[1 0 -1]": {"HSE06": 67, "DD-r²SCAN": 64, "r²SCAN": 63}, "[0 1 1]": {"HSE06": 208, "DD-r²SCAN": 209, "r²SCAN": 203}, "[0 1 -1]": {"HSE06": 216, "DD-r²SCAN": 218, "r²SCAN": 212}, "[1 0 1]": {"HSE06": 100, "DD-r²SCAN": 98, "r²SCAN": 99}}}}], "levels": [{"transition": "(+2/0)", "above_the_valence_band_eV": {"HSE06": 0.62, "DD-r²SCAN": 0.66, "r²SCAN": 0.35}, "growth_of_its_distance_from_the_valence_band_meV_per_GPa": {"HSE06": -90, "DD-r²SCAN": -84, "r²SCAN": -86}, "growth_of_its_distance_from_the_conduction_band_meV_per_GPa": {"HSE06": 68, "DD-r²SCAN": 66, "r²SCAN": 66}}, {"transition": "(0/-2)", "above_the_valence_band_eV": {"HSE06": 1.69, "DD-r²SCAN": 1.82, "r²SCAN": 1.49}, "growth_of_its_distance_from_the_valence_band_meV_per_GPa": {"HSE06": -30, "DD-r²SCAN": -28, "r²SCAN": -29}, "growth_of_its_distance_from_the_conduction_band_meV_per_GPa": {"HSE06": 9, "DD-r²SCAN": 10, "r²SCAN": 9}}], "agreement_of_the_methods": "Each of the defect's volumes and slopes has 3 methods. Of the 30 that aren't close to zero, they agree on every sign, and their range is a median 4% of the largest size. They agree on the order of the charges' volumes.", "series_in_HSE06": {"hydrostatic_pressure": {"volume_change_%": [-1.5, 0.0, 1.5], "pressure_GPa": [1.17, 0.0, -1.1], "band_gap_eV": [2.066, 2.091, 2.114], "charge_+2": {"change_in_formation_energy_meV": [-92, 0, 82], "the_same_at_the_conduction_band_meV": [-142, 0, 128], "mean_distance_from_C_to_its_4_nearest_Al_Å": [1.999, 2.009, 2.019], "mean_distance_from_an_empty_site_of_As_to_its_neighbours_Å": [3.057, 3.086, 3.112]}, "charge_0": {"change_in_formation_energy_meV": [-303, 0, 278], "mean_distance_from_C_to_its_4_nearest_Al_Å": [1.998, 2.008, 2.017], "mean_distance_from_an_empty_site_of_As_to_its_neighbours_Å": [2.396, 2.433, 2.472]}, "charge_-2": {"change_in_formation_energy_meV": [-374, 0, 344], "mean_distance_from_C_to_its_4_nearest_Al_Å": [1.997, 2.006, 2.014], "mean_distance_from_an_empty_site_of_As_to_its_neighbours_Å": [2.12, 2.145, 2.17]}, "(+2/0)_above_the_valence_band_eV": [0.51, 0.616, 0.714], "(0/-2)_above_the_valence_band_eV": [1.651, 1.687, 1.72]}, "biaxial_strain_on_(0 0 1)_unless_another_is_named": {"strain_%": [-2.0, -1.0, 0.0, 1.0, 2.0], "stress_GPa": [-2.53, -1.23, 0.0, 1.15, 2.24], "volume_change_per_unit_strain": 1.05, "band_gap_eV": [1.918, 2.006, 2.091, 1.98, 1.877], "rise_of_the_valence_top_beyond_its_mean_slope_meV": [76, 36, 0, 65, 129], "what_spin–orbit_coupling_would_add_to_that_rise_meV": [1, 0, 0, -27, -43], "charge_+2": {"plane": ["(0 1 0)", "(0 1 0)", null, "(0 0 1)", "(0 0 1)"], "change_in_formation_energy_meV": [-66, -23, 0, 142, 259], "the_same_at_the_conduction_band_meV": [-412, -193, 0, -80, -169], "mean_distance_from_C_to_its_4_nearest_Al_Å": [1.993, 2.001, 2.009, 2.014, 2.019], "mean_distance_from_an_empty_site_of_As_to_its_neighbours_Å": [3.047, 3.066, 3.086, 3.106, 3.126]}, "charge_0": {"plane": ["(0 1 0)", "(0 1 0)", null, "(0 0 1)", "(0 0 1)"], "change_in_formation_energy_meV": [-536, -246, 0, 151, 282], "mean_distance_from_C_to_its_4_nearest_Al_Å": [1.992, 2.0, 2.008, 2.012, 2.017], "mean_distance_from_an_empty_site_of_As_to_its_neighbours_Å": [2.448, 2.449, 2.433, 2.465, 2.495]}, "charge_-2": {"plane": ["(1 0 0)", "(1 0 0)", null, "(0 0 1)", "(0 0 1)"], "change_in_formation_energy_meV": [-1082, -520, 0, 13, 20], "mean_distance_from_C_to_its_4_nearest_Al_Å": [1.993, 1.999, 2.006, 2.011, 2.017], "mean_distance_from_an_empty_site_of_As_to_its_neighbours_Å": [2.129, 2.136, 2.145, 2.167, 2.189]}, "(+2/0)_above_the_valence_band_eV": [0.381, 0.505, 0.616, 0.62, 0.627], "(0/-2)_above_the_valence_band_eV": [1.414, 1.549, 1.687, 1.618, 1.556]}, "uniaxial_stress_along_[1 1 0]_unless_another_is_named": {"strain_%": [-1.0, 0.0, 1.0], "stress_GPa": [-1.19, 0.0, 1.14], "volume_change_per_unit_strain": 0.51, "band_gap_eV": [2.005, 2.091, 2.03], "rise_of_the_valence_top_beyond_its_mean_slope_meV": [62, 0, 31], "what_spin–orbit_coupling_would_add_to_that_rise_meV": [-25, 0, -3], "charge_+2": {"direction": ["[0 1 1]", null, "[1 1 0]"], "change_in_formation_energy_meV": [77, 0, 46], "the_same_at_the_conduction_band_meV": [-95, 0, -76], "mean_distance_from_C_to_its_4_nearest_Al_Å": [2.005, 2.009, 2.01], "mean_distance_from_an_empty_site_of_As_to_its_neighbours_Å": [3.075, 3.086, 3.097]}, "charge_0": {"direction": ["[0 1 1]", null, "[1 1 0]"], "change_in_formation_energy_meV": [-156, 0, 34], "mean_distance_from_C_to_its_4_nearest_Al_Å": [2.004, 2.008, 2.009], "mean_distance_from_an_empty_site_of_As_to_its_neighbours_Å": [2.467, 2.433, 2.45]}, "charge_-2": {"direction": ["[0 1 -1]", null, "[1 1 0]"], "change_in_formation_energy_meV": [-346, 0, -3], "mean_distance_from_C_to_its_4_nearest_Al_Å": [2.002, 2.006, 2.008], "mean_distance_from_an_empty_site_of_As_to_its_neighbours_Å": [2.142, 2.145, 2.157]}, "(+2/0)_above_the_valence_band_eV": [0.499, 0.616, 0.609], "(0/-2)_above_the_valence_band_eV": [1.592, 1.687, 1.668]}}, "run_times": ["r²SCAN relaxation and search for lower states of the perfect supercell, in the DFT code (256 atoms): 180 s on 32 vCPUs (AMD EPYC).", "r²SCAN relaxation, in the DFT code, 7 runs (255 atoms): 173 to 318 s each on 16 vCPUs (AMD EPYC, Intel Xeon).", "HSE06 relaxation and search for lower states of the perfect supercell, in the DFT code (256 atoms): 62 s on one H200.", "HSE06 relaxation and search for lower states, in the DFT code, 3 runs (255 atoms): 63 to 66 s each on one H200.", "HSE06 relaxations and searches for lower states under strain of the perfect supercell, in the DFT code, 4 runs (256 atoms): 112 to 215 s each on one H200.", "HSE06 relaxations and searches for lower states under strain of the perfect supercell, in the DFT code, 3 runs (256 atoms): 128 to 234 s each on one H100.", "HSE06 relaxations and searches for lower states under strain, in the DFT code, 3 runs (255 atoms): 454 to 485 s each on one H200.", "DD-r²SCAN relaxation and search for lower states of the perfect supercell, in the DFT code (256 atoms): 93 s on one H100.", "DD-r²SCAN relaxation and search for lower states, in the DFT code, 3 runs (255 atoms): 85 to 96 s each on one H200.", "r²SCAN relaxation and search for lower states, in the DFT code, 3 runs (255 atoms): 227 to 395 s each on 32 vCPUs (Intel Xeon)."]}